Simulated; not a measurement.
{"formula": "CrPuS3", "space_group": "Pnma", "property": "Bader charges", "method": {"name": "r²SCAN, with Bader's analysis of the density", "program": "our DFT code", "known_error": "In our tests on over 100 crystals, our DFT code's and VASP's mean charges of an element differed by 0.01 e in the median, and by about 0.3 e at most, in perchlorates, where our DFT code's match a calculation with all the electrons."}, "notes": ["Sites are numbered by element in the order of the structure's list, and are given only where an element's atoms differ by 0.05 e or more.", "A Bader charge is not an oxidation state: in a salt it's usually smaller, and in an alloy it also counts how the atoms share the space.", "Our own script averages the atoms' charges, and gives any maximum of the density on a bond between two like atoms of a non-metal or metalloid to those atoms.", "Electrons between the atoms, as in an electride, count as an atom's unless the density has a maximum there.", "The values leave out spin–orbit coupling.", "The remaining notes are on the crystal's structure and ground state.", "A partly filled 5f shell has several states in r²SCAN, and a calculation can end in one that is up to 0.1 eV per atom above the lowest, with another gap and another ranking of the magnetic orders.", "r²SCAN puts the filled 5f levels of plutonium too high and the empty ones too low, which can close a gap, and then makes its magnetic order unreliable.", "r²SCAN can give a metal moments that are too large, or that the real one lacks, and can choose the wrong order."], "caution": "The crystal's structure or ground state is in some doubt; see the notes after the results.", "structure": {"cell": {"a": 7.645, "b": 3.743, "c": 13.045}, "sites": [["Cr", "4c", 0.1545, 0.25, 0.0529], ["Pu", "4c", 0.4069, 0.25, 0.8298], ["S", "4c", 0.0197, 0.25, 0.8886], ["S", "4c", 0.1604, 0.25, 0.4968], ["S", "4c", 0.3055, 0.25, 0.2114]], "relaxed_in": "r²SCAN", "starting_structure": "a guess, made by putting other elements into another crystal's structure, and relaxing or resizing it with learned potentials"}, "values": {"mean_charges_e": {"Cr": 1.39, "Pu": 1.82, "S": -1.07}, "charges_of_unlike_sites_e": {"S1": -1.03, "S2": -1.06, "S3": -1.13}, "mean_basin_volumes_Å3": {"Cr": 9.6, "Pu": 19.1, "S": 21.5}}, "ground_state": {"method": "r²SCAN", "program": "our DFT code", "energy_above_hull_meV_per_atom": 2, "magnetic_order": "ferrimagnetic", "kind_of_order_is_decided_in_this_method": false}, "notes_on_the_results": {"notes": ["The remaining notes are on the crystal's structure and ground state.", "The ground state's moments on plutonium are the spins alone, without the orbital moments that spin–orbit coupling brings. The real moments on plutonium, and their order, may be quite different, or they may vanish.", "The magnetic order is undecided, since the lowest states are too close to rank with confidence.", "The ground state's bands, in r²SCAN, touch or overlap only slightly, and that functional can close a real gap.", "Spin–orbit coupling takes the ground state's density of states at the Fermi level from 0.08 to 0.29 per eV per atom."]}, "run_times": {"this_property": ["Our DFT code, r²SCAN single point with Bader charges (20 atoms, 240 k-points, spin-polarised): 3.9 min on 16 vCPUs (Intel Xeon)."]}}